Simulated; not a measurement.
{"formula": "Ti3IrAl2N", "space_group": "Fd-3m", "property": "orbital make-up of the electronic states", "method": {"name": "r²SCAN, with Löwdin's projections of the states", "program": "our DFT code", "known_error": "In our tests on 61 crystals, our DFT code and VASP agreed within 0.05 eV on a centre and 1 point on a share nine times in ten, but another choice of orbitals often changes a share by 10 to 60% of itself, and typically moves a centre by 0.1 eV, or by 0.3 for an early metal's d and 0.7 for a metal's p."}, "notes": ["Our DFT code projects the states on free atoms' orbitals, made orthogonal by Löwdin's method, and our own script averages over energy, so counts and shares are approximate.", "A shell's centre is the mean energy of the middle 80% of its filled states, over all its element's atoms, and its marks are the means around their 10% and 90% points. Its count includes its share of the bonds, so a formally empty shell has one too.", "What a shell has below the lowest energy that is counted, as in the 2s bands of N, O and F, is left out, so its count can be short.", "Energies are from the Fermi level, and states are counted down to −12 eV. A shell may have gaps between its marks, so its centre is a mean and needn't be a level. Weight in a distant band can pull a mark far out, and the centre too.", "Densities of states are of both spins, and are converged to about 5%, except beside narrow peaks and in dips. Those at the Fermi level are averaged over about 0.1 eV, so beside a steep edge they take in its tail.", "The rest of the states lies in shells that aren't named, such as most elements' outer s, or in no orbital, as between the atoms. Most metals' empty p shells aren't projected on, so their neighbours' counts and shares take in part of that weight.", "These states are calculated without spin–orbit coupling, which would split Ir 5d."], "structure": {"origin_choice": 2, "cell": {"a": 11.477}, "sites": [["Ti", "48f", 0.4405, 0.125, 0.125], ["Ir", "16c", 0, 0, 0], ["Al", "32e", 0.2098, 0.2098, 0.2098], ["N", "16d", 0.5, 0.5, 0.5]], "relaxed_in": "r²SCAN", "starting_structure": "a guess, made by putting other elements into another crystal's structure, and relaxing or resizing it with learned potentials"}, "values": {"filled_shells": {"Ti 3d": {"electrons_per_atom": 2.8, "centre_eV": -2.0, "lower_mark_eV": -5.3, "upper_mark_eV": -0.3}, "Ir 5d": {"electrons_per_atom": 8.1, "centre_eV": -3.49, "lower_mark_eV": -5.4, "upper_mark_eV": -1.6}, "Al 3p": {"electrons_per_atom": 2.4, "centre_eV": -3.41, "lower_mark_eV": -7.3, "upper_mark_eV": -0.8}, "N 2p": {"electrons_per_atom": 4.1, "centre_eV": -4.92, "lower_mark_eV": -6.1, "upper_mark_eV": -3.6}}, "states_at_the_fermi_level_per_eV_per_atom": 0.47, "mean_states_per_eV_per_atom_in_ranges_from_the_fermi_level": {"−1.5 to 0 eV": 0.67, "−0.3 to 0 eV": 0.49, "0 to 0.3 eV": 0.49, "0 to 1.5 eV": 0.58}, "shares_at_the_fermi_level_percent": {"Ti 3d": 63, "Al 3p": 19, "Ir 5d": 11, "N 2p": 1, "the rest": 7}, "states_at_the_fermi_level_per_eV_per_atom_of_its_element": {"Ti 3d": 0.7, "Ir 5d": 0.36, "Al 3p": 0.31, "N 2p": 0.03}}, "ground_state": {"method": "r²SCAN", "program": "our DFT code", "energy_above_hull_meV_per_atom": 0, "magnetic_order": "none"}, "notes_on_the_results": {"notes": ["Within 1.5 eV of the Fermi level the density of states, per eV and atom and averaged over about 0.1 eV, is highest (1.14) at the upper end of that range. Within 1.5 eV of the Fermi level it is lowest (0.42) at +0.60 eV."]}, "run_times": {"this_property": ["Our DFT code, r²SCAN single point with density of states (28 atoms, 6×6×6 k-mesh, 10×10×10 k-mesh for the density of states): 51 s on 16 vCPUs (Intel Xeon)."]}}